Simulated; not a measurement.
{"material": "Pnma PtSi(100) on Cmcm SnSe(010)", "family": "metals on semiconductors and insulators", "design": {"substrate": "SnSe Cmcm", "film": "PtSi", "fit": 1}, "method": "One abrupt interface between two stoichiometric slabs in vacuum, at 0 K, with the film strained to the substrate. Indices are on the axes of each space group's standard setting. Each crystal was relaxed beforehand in r²SCAN+rVV10 in VASP. The learned potential PET-MAD ranked its faces and endings, and with D3 chose the arrangement, and but for magnetic metals and some other magnets set the film's thinning and inner displacements and each slab's far face, which DFT holds as they are. r²SCAN+rVV10 in our DFT code (PAW, 480 eV, dipole correction) relaxed up to 6 Å on each side of the interface, and the same atoms of each slab alone, for up to three pairs of endings. The values are those of the pair with the highest work of separation less the cost of its two cuts, which is the potential's less what the bare slabs gain in DFT. Band edges are those of the unstrained bulk crystals in HSE06, plus any spin–orbit shift from r²SCAN in VASP, lined up by the atoms' potentials in each slab's middle, and followed to the interface along any field there.", "check_against_measurements": {"summary": "The barriers were compared with published measurements on 249 pairs, whatever face was measured and with a pair's two barriers related by its measured gap, and were 0.45 eV off for electrons and 0.53 for holes (root mean square), with the largest misses on wide gaps. Their differences between two substrates under one metal beat predicting none, though for electrons only narrowly without the gaps of over 5 eV, but those between two metals on one substrate didn't: they were 0.44 eV off against 0.38, though 70% of those measured at 0.2 eV or more had the right sign. The works were compared with those of 62 pairs, mostly from liquid drops on ceramics or glass and then raised by 28% (the median by which the solid metals' calculated surface energies exceed their liquids' measured surface tensions), and were 0.76 J/m² too high on average, most of all on nitrides, SiC and diamond, and their differences were worse than predicting none (1.04 against 0.54 J/m²). The dipole is unchecked. Where two metals' barriers were calculated to differ by 0.65 eV or more, the measured difference was typically a third of that, so a ranking of metals is the calculation's, and may not hold in real contacts. The 25 electron barriers that were calculated at 0.6 eV or less, with 1.5 eV or more for holes, were 0.5 eV too low on average. About a fifth of the library was added after this comparison: most of its magnets, ordered alloys and semimetals, every crystal of over 24 atoms, and those with Pr, Nd or a noble gas. Eleven electron barriers with those metals, seven of them Cr's, were then 0.77 eV off, or 0.43 without Cr on BN, which was 2.2 eV too low. Three more were stopped unfinished.", "properties": {"electron barrier": {"bar": "missed, with an error in a change of substrate of 0.63 eV, against a bar of 0.40 and 1.31 for predicting no change", "least_change_taken_as_resolved": "0.65 eV"}, "hole barrier": {"bar": "missed, with an error in a change of substrate of 0.80 eV, against a bar of 0.40 and 1.71 for predicting no change", "least_change_taken_as_resolved": "0.8 eV"}}, "failed": {"a barrier's change between two metals on one substrate": "an error of 0.44 eV, against a bar of 0.40 and 0.38 for predicting no change", "work of separation": "an error in a change of 1.04 J/m², against a bar of 0.45 and 0.54 for predicting no change"}}, "known_limit": "Against measurements of liquid metals on crystals with a gap, this method's works of separation did worse than predicting no change. They are those of ideal, clean faces, and can be many times the measured ones, above all on diamond, SiC and nitrides. Our DFT code often warns that a k-mesh, which is shifted off Γ, lacks the crystal's symmetry. For 107 bulk crystals with that warning, the HSE06 gaps were within 0.1 eV of VASP's. Its effect on the slabs is untested.", "warnings": ["Nothing tests how far the two crystals would react in time, or whether this interface could be grown. Other faces, endings or oxygen contents can give very different values."], "caution": "Some of these results are doubtful; see the notes after them.", "substrate": {"formula": "SnSe", "space_group": "Cmcm", "lattice_lengths_A": [4.255, 11.738, 4.228], "face": "(010)", "cells_in_the_ending": 1, "outer_planes_before_relaxing": "SnSe, SnSe at 2.8 Å", "on_the_relaxed_bare_face": "each element's outermost atom lies at a depth of 0.0 Å for Sn and 0.3 Å for Se", "hse06_gap_eV": 0.49, "r2scan_rvv10_gap_without_spin_orbit_coupling_eV": 0.32, "spin_orbit_coupling_included": true, "bare_ionisation_energy_eV": 4.44, "bare_electron_affinity_eV": 3.95}, "film": {"formula": "PtSi", "space_group": "Pnma", "lattice_lengths_A": [5.611, 3.606, 5.932], "face": "(100)", "cells_in_the_ending": 1, "outer_planes_before_relaxing": "Si, Pt₂ at 1.0 Å, Si at 2.0 Å, Si at 2.8 Å", "on_the_relaxed_bare_face": "each element's outermost atom lies at a depth of 0.0 Å for Si and 0.8 Å for Pt", "note": "The lattice lengths are the unstrained crystal's, and the bare levels the strained film's.", "bare_work_function_eV": 5.19}, "fit": "5 cells of PtSi(100) on 6 of SnSe(010), with [001] along [101], in 108.0 Å² and 196 atoms; the film is strained by +1.2% and −0.3% in the plane and −0.3% along its normal", "values": {"electron_barrier_eV": 0.35, "hole_barrier_eV": 0.14, "work_of_separation_J_per_m2": 1.05, "shortest_distance_across_A": 2.37, "interface_dipole_eV": 0.89}, "standard_errors": {"electron_barrier_eV": 0.2, "hole_barrier_eV": 0.2, "interface_dipole_eV": 0.2}, "definitions": {"electron_barrier_eV": "The substrate's conduction edge less the Fermi level.", "hole_barrier_eV": "The Fermi level less the substrate's valence edge.", "work_of_separation_J_per_m2": "The energy to part the interface into two relaxed slabs, with the film still strained.", "shortest_distance_across_A": "The shortest distance between an atom of the substrate and one of the film.", "interface_dipole_eV": "How far joining raises the film's levels against the substrate's, from where a common vacuum level puts them.", "standard_errors": "Rough allowances for tied endings, a field in a slab, charge in r²SCAN's bands or a semimetal's gap on the k-mesh. They aren't statistical, and leave out the method's own error."}, "search": ["the learned potential PET-MAD, with D3's dispersion, relaxed 32 placings, and has a work of separation of 1.03 J/m² for this one", "SnSe ends, before relaxing and in one cell of its face, in SnSe, SnSe at 2.8 Å", "PtSi ends, before relaxing and in one cell of its face, in Si, Pt₂ at 1.0 Å, Si at 2.0 Å, Si at 2.8 Å"], "other_endings": [], "bonding": "shortest distance across 2.37 Å (Si–Se, the film's atom first); contacts within 1.17 times their covalent radii and 0.7 Å of both atoms' shortest: Si–Se 1.9 per nm² at 2.37–2.41 Å, Si–Sn 2.8 per nm² at 2.62–2.74 Å, Pt–Sn 5.6 per nm² at 2.76–3.20 Å", "structure": {"cell_A": [[4.228, 4.255, 0.0], [-12.685, 12.766, 0.0], [0.0, 0.0, 50.4]], "symbols": "Sn Se Se Sn Sn Se Se Sn Sn Se Se Sn Sn Se Se Sn Sn Se Se Sn Sn Se Se Sn Sn Se Se Sn Sn Se Se Sn Sn Se Se Sn Sn Se Se Sn Sn Se Se Sn Sn Se Se Sn Sn Se Se Sn Sn Se Se Sn Sn Se Se Sn Sn Se Se Sn Sn Se Se Sn Sn Se Se Sn Sn Se Se Sn Sn Se Se Sn Sn Se Se Sn Sn Se Se Sn Sn Se Se Sn Sn Se Se Sn Si Pt Pt Si Si Pt Pt Si Si Pt Pt Si Si Pt Pt Si Si Pt Pt Si Si Pt Pt Si Si Pt Pt Si Si Pt Pt Si Si Pt Pt Si Si Pt Pt Si Si Pt Pt Si Si Pt Pt Si Si Pt Pt Si Si Pt Pt Si Si Pt Pt Si Si Pt Pt Si Si Pt Pt Si Si Pt Pt Si Si Pt Pt Si Si Pt Pt Si Si Pt Pt Si Si Pt Pt Si Si Pt Pt Si Si Pt Pt Si Si Pt Pt Si", "substrate_atoms": 96, "positions_from_the_learned_potential_A": [[-7.54, 8.34, 7.24], [-5.26, 10.57, 7.48], [-7.38, 8.43, 9.94], [-5.44, 10.45, 10.19], [-7.4, 10.64, 13.18], [-5.29, 8.51, 13.42], [-7.4, 10.64, 15.88], [-5.29, 8.51, 16.13], [-7.4, 8.51, 19.04], [-5.29, 10.64, 19.29], [-7.4, 8.51, 21.75], [-5.29, 10.64, 22.0], [-7.81, 9.93, 24.81], [-5.52, 12.48, 25.27], [-7.76, 10.5, 27.87], [-5.07, 8.12, 27.79], [-7.54, 12.6, 7.24], [-9.49, 10.57, 7.48], [-7.38, 12.69, 9.94], [-9.67, 10.45, 10.19], [-7.4, 14.89, 13.18], [-5.29, 12.77, 13.42], [-7.4, 14.89, 15.88], [-5.29, 12.77, 16.13], [-7.4, 12.77, 19.04], [-9.51, 10.64, 19.29], [-7.4, 12.77, 21.75], [-9.51, 10.64, 22.0], [-7.46, 14.4, 24.98], [-9.73, 12.41, 25.14], [-7.57, 14.56, 27.71], [-5.36, 12.31, 28.68], [-3.31, 4.09, 7.24], [-1.04, 6.31, 7.48], [-3.16, 4.18, 9.94], [-1.21, 6.19, 10.19], [-3.17, 6.38, 13.18], [-1.06, 4.26, 13.42], [-3.17, 6.38, 15.88], [-1.06, 4.26, 16.13], [-3.17, 4.26, 19.04], [-1.06, 6.38, 19.29], [-3.17, 4.26, 21.75], [-1.06, 6.38, 22.0], [-3.49, 5.63, 24.75], [-1.25, 8.21, 25.24], [-3.22, 6.06, 27.79], [-0.78, 3.93, 27.75], [-3.31, 8.34, 7.24], [-5.26, 6.31, 7.48], [-3.16, 8.43, 9.94], [-5.44, 6.19, 10.19], [-3.17, 10.64, 13.18], [-1.06, 8.51, 13.42], [-3.17, 10.64, 15.88], [-1.06, 8.51, 16.13], [-3.17, 8.51, 19.04], [-5.29, 6.38, 19.29], [-3.17, 8.51, 21.75], [-5.29, 6.38, 22.0], [-3.23, 10.07, 24.99], [-5.65, 8.04, 25.25], [-3.45, 10.16, 27.73], [-1.1, 7.99, 28.61], [-11.76, 12.6, 7.24], [-9.49, 14.82, 7.48], [-11.61, 12.69, 9.94], [-9.67, 14.71, 10.19], [1.06, 2.13, 13.18], [-9.51, 12.77, 13.42], [1.06, 2.13, 15.88], [-9.51, 12.77, 16.13], [-11.63, 12.77, 19.04], [-9.51, 14.89, 19.29], [-11.63, 12.77, 21.75], [-9.51, 14.89, 22.0], [0.88, 1.58, 24.78], [3.13, 4.08, 25.25], [1.02, 1.96, 27.47], [-9.48, 12.69, 27.75], [0.92, 4.09, 7.24], [-1.04, 2.06, 7.48], [1.07, 4.18, 9.94], [-1.21, 1.94, 10.19], [1.06, 6.38, 13.18], [3.17, 4.26, 13.42], [1.06, 6.38, 15.88], [3.17, 4.26, 16.13], [1.06, 4.26, 19.04], [-1.06, 2.13, 19.29], [1.06, 4.26, 21.75], [-1.06, 2.13, 22.0], [1.11, 5.87, 24.98], [-1.36, 3.86, 25.14], [0.89, 5.99, 27.72], [3.08, 3.71, 28.64], [-6.32, 10.07, 43.16], [-6.66, 12.28, 42.34], [-7.89, 8.49, 42.24], [-8.26, 10.66, 41.39], [-4.9, 11.48, 40.58], [-7.14, 11.79, 39.51], [-7.52, 8.87, 39.43], [-5.52, 13.43, 38.55], [-6.33, 10.06, 37.7], [-6.64, 12.28, 36.73], [-7.96, 8.4, 36.68], [-8.27, 10.63, 35.7], [-4.87, 11.51, 34.88], [-7.1, 11.84, 33.98], [-7.47, 8.9, 33.9], [-5.48, 13.48, 32.92], [-6.34, 10.02, 32.06], [-6.66, 12.21, 31.18], [-7.99, 8.41, 31.08], [-8.21, 10.63, 30.21], [-8.86, 12.62, 43.16], [-9.2, 14.83, 42.34], [-10.43, 11.04, 42.24], [-10.8, 13.21, 41.39], [-7.44, 14.03, 40.58], [-9.68, 14.34, 39.51], [-10.05, 11.42, 39.43], [-8.05, 15.99, 38.55], [-8.86, 12.61, 37.7], [-9.17, 14.84, 36.73], [-10.49, 10.96, 36.68], [-10.81, 13.18, 35.7], [-7.42, 14.08, 34.88], [-9.63, 14.39, 33.95], [-10.02, 11.48, 33.91], [-8.01, 16.02, 32.83], [-8.85, 12.63, 32.05], [-9.25, 14.82, 31.11], [-10.39, 10.95, 31.11], [-10.71, 13.12, 30.17], [1.29, 2.41, 43.16], [0.95, 4.62, 42.34], [-0.28, 0.83, 42.24], [-0.65, 3.0, 41.39], [2.71, 3.82, 40.58], [0.47, 4.13, 39.51], [0.09, 1.21, 39.43], [2.09, 5.77, 38.55], [1.29, 2.4, 37.7], [0.97, 4.62, 36.73], [-0.34, 0.74, 36.68], [-0.66, 2.97, 35.7], [2.75, 3.86, 34.85], [0.52, 4.17, 33.97], [0.13, 1.25, 33.85], [2.13, 5.81, 32.8], [1.27, 2.37, 32.0], [0.91, 4.55, 31.14], [-0.3, 0.74, 30.96], [-0.77, 2.99, 30.25], [-1.24, 4.96, 43.16], [-1.59, 7.17, 42.34], [-2.82, 3.38, 42.24], [-3.19, 5.55, 41.39], [0.17, 6.38, 40.58], [-2.07, 6.68, 39.51], [-2.44, 3.76, 39.43], [-0.44, 8.33, 38.55], [-1.25, 4.95, 37.7], [-1.56, 7.18, 36.73], [-2.88, 3.3, 36.68], [-3.2, 5.52, 35.7], [0.22, 6.39, 34.88], [-2.01, 6.72, 33.98], [-2.38, 3.79, 33.91], [-0.4, 8.36, 32.93], [-1.25, 4.93, 32.04], [-1.62, 7.13, 31.17], [-2.94, 3.4, 31.09], [-3.2, 5.6, 30.18], [-3.78, 7.52, 43.16], [-4.12, 9.72, 42.34], [-5.36, 5.93, 42.24], [-5.73, 8.11, 41.39], [-2.37, 8.93, 40.58], [-4.61, 9.24, 39.51], [-4.98, 6.31, 39.43], [-2.98, 10.88, 38.55], [-3.79, 7.51, 37.7], [-4.1, 9.73, 36.73], [-5.42, 5.85, 36.68], [-5.73, 8.07, 35.7], [-2.33, 8.96, 34.89], [-4.56, 9.28, 34.0], [-4.94, 6.36, 33.92], [-2.95, 10.89, 32.85], [-3.81, 7.49, 32.05], [-4.19, 9.64, 31.17], [-5.38, 5.82, 31.12], [-5.81, 7.99, 30.28]], "relaxed_positions_A": [[-7.54, 8.34, 7.24], [-5.26, 10.57, 7.48], [-7.38, 8.43, 9.94], [-5.44, 10.45, 10.19], [-7.4, 10.64, 13.18], [-5.29, 8.51, 13.42], [-7.4, 10.64, 15.88], [-5.29, 8.51, 16.13], [-7.4, 8.51, 19.04], [-5.29, 10.64, 19.29], [-7.4, 8.51, 21.75], [-5.29, 10.64, 22.0], [-7.83, 9.94, 24.8], [-5.52, 12.5, 25.22], [-7.77, 10.57, 27.87], [-5.03, 8.14, 27.79], [-7.54, 12.6, 7.24], [-9.49, 10.57, 7.48], [-7.38, 12.69, 9.94], [-9.67, 10.45, 10.19], [-7.4, 14.89, 13.18], [-5.29, 12.77, 13.42], [-7.4, 14.89, 15.88], [-5.29, 12.77, 16.13], [-7.4, 12.77, 19.04], [-9.51, 10.64, 19.29], [-7.4, 12.77, 21.75], [-9.51, 10.64, 22.0], [-7.46, 14.45, 24.98], [-9.68, 12.47, 25.12], [-7.56, 14.61, 27.73], [-5.42, 12.34, 28.74], [-3.31, 4.09, 7.24], [-1.04, 6.31, 7.48], [-3.16, 4.18, 9.94], [-1.21, 6.19, 10.19], [-3.17, 6.38, 13.18], [-1.06, 4.26, 13.42], [-3.17, 6.38, 15.88], [-1.06, 4.26, 16.13], [-3.17, 4.26, 19.04], [-1.06, 6.38, 19.29], [-3.17, 4.26, 21.75], [-1.06, 6.38, 22.0], [-3.51, 5.64, 24.73], [-1.24, 8.22, 25.21], [-3.2, 6.08, 27.8], [-0.72, 3.94, 27.72], [-3.31, 8.34, 7.24], [-5.26, 6.31, 7.48], [-3.16, 8.43, 9.94], [-5.44, 6.19, 10.19], [-3.17, 10.64, 13.18], [-1.06, 8.51, 13.42], [-3.17, 10.64, 15.88], [-1.06, 8.51, 16.13], [-3.17, 8.51, 19.04], [-5.29, 6.38, 19.29], [-3.17, 8.51, 21.75], [-5.29, 6.38, 22.0], [-3.23, 10.1, 25.02], [-5.62, 8.09, 25.25], [-3.45, 10.19, 27.75], [-1.09, 8.01, 28.68], [-11.76, 12.6, 7.24], [-9.49, 14.82, 7.48], [-11.61, 12.69, 9.94], [-9.67, 14.71, 10.19], [1.06, 2.13, 13.18], [-9.51, 12.77, 13.42], [1.06, 2.13, 15.88], [-9.51, 12.77, 16.13], [-11.63, 12.77, 19.04], [-9.51, 14.89, 19.29], [-11.63, 12.77, 21.75], [-9.51, 14.89, 22.0], [0.91, 1.63, 24.71], [3.16, 4.13, 25.18], [1.06, 1.99, 27.41], [-9.48, 12.74, 27.75], [0.92, 4.09, 7.24], [-1.04, 2.06, 7.48], [1.07, 4.18, 9.94], [-1.21, 1.94, 10.19], [1.06, 6.38, 13.18], [3.17, 4.26, 13.42], [1.06, 6.38, 15.88], [3.17, 4.26, 16.13], [1.06, 4.26, 19.04], [-1.06, 2.13, 19.29], [1.06, 4.26, 21.75], [-1.06, 2.13, 22.0], [1.14, 5.92, 25.01], [-1.31, 3.92, 25.12], [0.92, 6.02, 27.75], [3.06, 3.66, 28.71], [-6.32, 10.07, 43.19], [-6.66, 12.27, 42.37], [-7.89, 8.49, 42.26], [-8.26, 10.66, 41.42], [-4.9, 11.48, 40.61], [-7.14, 11.79, 39.54], [-7.51, 8.86, 39.46], [-5.51, 13.43, 38.58], [-6.32, 10.06, 37.73], [-6.63, 12.28, 36.76], [-7.95, 8.4, 36.71], [-8.27, 10.63, 35.73], [-4.86, 11.51, 34.91], [-7.09, 11.85, 34.03], [-7.45, 8.9, 33.94], [-5.47, 13.48, 32.94], [-6.33, 10.01, 32.1], [-6.66, 12.18, 31.24], [-7.98, 8.42, 31.11], [-8.18, 10.63, 30.2], [-8.85, 12.62, 43.19], [-9.19, 14.83, 42.37], [-10.43, 11.04, 42.26], [-10.8, 13.21, 41.42], [-7.44, 14.03, 40.61], [-9.68, 14.34, 39.54], [-10.05, 11.42, 39.46], [-8.05, 15.98, 38.58], [-8.86, 12.61, 37.73], [-9.17, 14.83, 36.76], [-10.49, 10.96, 36.71], [-10.8, 13.18, 35.73], [-7.41, 14.08, 34.91], [-9.62, 14.39, 34.0], [-10.01, 11.48, 33.94], [-7.99, 16.04, 32.84], [-8.84, 12.63, 32.07], [-9.27, 14.81, 31.17], [-10.35, 10.95, 31.13], [-10.7, 13.12, 30.18], [1.3, 2.41, 43.19], [0.95, 4.62, 42.37], [-0.28, 0.83, 42.26], [-0.65, 3.0, 41.42], [2.71, 3.82, 40.61], [0.47, 4.13, 39.54], [0.1, 1.21, 39.46], [2.1, 5.77, 38.58], [1.29, 2.4, 37.73], [0.98, 4.62, 36.76], [-0.34, 0.74, 36.71], [-0.66, 2.97, 35.73], [2.77, 3.86, 34.88], [0.53, 4.17, 34.03], [0.16, 1.26, 33.88], [2.16, 5.82, 32.82], [1.26, 2.36, 32.05], [0.92, 4.52, 31.22], [-0.28, 0.75, 30.98], [-0.75, 3.01, 30.24], [-1.24, 4.96, 43.19], [-1.58, 7.17, 42.37], [-2.82, 3.38, 42.26], [-3.19, 5.55, 41.42], [0.17, 6.37, 40.61], [-2.07, 6.68, 39.54], [-2.44, 3.76, 39.46], [-0.44, 8.33, 38.58], [-1.25, 4.95, 37.73], [-1.56, 7.17, 36.76], [-2.88, 3.3, 36.71], [-3.19, 5.52, 35.73], [0.23, 6.39, 34.9], [-2.0, 6.72, 34.03], [-2.37, 3.79, 33.93], [-0.38, 8.36, 32.95], [-1.24, 4.93, 32.07], [-1.62, 7.12, 31.24], [-2.93, 3.44, 31.1], [-3.18, 5.62, 30.16], [-3.78, 7.52, 43.19], [-4.12, 9.72, 42.37], [-5.35, 5.93, 42.26], [-5.72, 8.1, 41.42], [-2.36, 8.93, 40.61], [-4.6, 9.23, 39.54], [-4.98, 6.31, 39.46], [-2.98, 10.88, 38.58], [-3.78, 7.5, 37.73], [-4.1, 9.73, 36.76], [-5.42, 5.85, 36.71], [-5.73, 8.07, 35.73], [-2.32, 8.95, 34.91], [-4.54, 9.28, 34.05], [-4.92, 6.36, 33.95], [-2.93, 10.9, 32.87], [-3.81, 7.47, 32.09], [-4.2, 9.61, 31.25], [-5.36, 5.82, 31.13], [-5.8, 8.0, 30.29]], "largest_force_eV_per_A": 0.019}, "notes_on_the_results": {"warnings": ["The Fermi level has reached r²SCAN's own valence band, whose carriers hold it back, so the barriers are less sure. The edges are read just behind the relaxed atoms."]}, "run_times": ["structure search with the learned potential PET-MAD and D3 (196 atoms): 311 s on 16 vCPUs (AMD EPYC).", "r²SCAN+rVV10 potentials and edges of a bulk crystal in our DFT code (4 atoms): 6 s on 16 vCPUs (AMD EPYC).", "HSE06 band edges of a bulk crystal in our DFT code (4 atoms): 9 s on 16 vCPUs (AMD EPYC).", "r²SCAN+rVV10 relaxation of a slab in our DFT code, 3 runs (96 to 196 atoms): 247 to 1,558 s each on 16 vCPUs (AMD EPYC).", "r²SCAN+rVV10 single point of a slab in our DFT code (196 atoms): 330 s on 60 vCPUs (Intel Xeon).", "r²SCAN+rVV10 single point of a slab in our DFT code, 2 runs (96 to 100 atoms): 134 to 441 s each on 16 vCPUs (AMD EPYC, Intel Xeon)."]}